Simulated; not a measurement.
{"material": "R-3m Y₂C(0001) on I-42d CuInTe₂(103)", "family": "metals on semiconductors and insulators", "design": {"substrate": "CuInTe2", "film": "Y2C", "fit": 1}, "method": "One abrupt interface between two stoichiometric slabs in vacuum, at 0 K, with the film strained to the substrate. Each crystal was relaxed beforehand in r²SCAN+rVV10 in VASP. The learned potential PET-MAD ranked its faces and endings, and with D3 chose the arrangement, and but for a ferromagnet set the film's thinning and inner displacements and each slab's far face, which DFT holds as they are. r²SCAN+rVV10 in our DFT code (PAW, 480 eV, dipole correction) relaxed up to 6 Å on each side of the interface, and the same atoms of each slab alone, for up to three pairs of endings. The values are those of the pair with the highest work of separation less what its two cuts cost in the potential. Band edges are those of the unstrained bulk crystals in HSE06, plus any spin–orbit shift from r²SCAN in VASP, lined up by the atoms' potentials in each slab's middle, and followed to the interface along any field there.", "check_against_measurements": {"summary": "The barriers were compared with published measurements on 249 pairs, whatever face was measured and with a pair's two barriers related by its measured gap, and were 0.45 eV off for electrons and 0.53 for holes (root mean square), with the largest misses on wide gaps. Their differences between two substrates under one metal beat predicting none, though for electrons only narrowly without the gaps of over 5 eV, but those between two metals on one substrate didn't: they were 0.44 eV off against 0.38, though 70% of those measured at 0.2 eV or more had the right sign. The works were compared with those of 62 pairs, mostly from liquid drops on ceramics or glass and then raised by 28% (the median by which the solid metals' calculated surface energies exceed their liquids' measured surface tensions), and were 0.76 J/m² too high on average, most of all on nitrides, SiC and diamond, and their differences were worse than predicting none (1.04 against 0.54 J/m²). The dipole is unchecked. Where two metals' barriers were calculated to differ by 0.65 eV or more, the measured difference was typically a third of that, so a ranking of metals is the calculation's, and may not hold in real contacts. The 25 electron barriers that were calculated at 0.6 eV or less, with 1.5 eV or more for holes, were 0.5 eV too low on average. About a fifth of the library was added after this comparison: most of its magnets, ordered alloys and semimetals, every crystal of over 24 atoms, and those with Pr, Nd or a noble gas. Eleven electron barriers with those metals, seven of them Cr's, were then 0.77 eV off, or 0.43 without Cr on BN, which was 2.2 eV too low. Three more were stopped unfinished.", "properties": {"electron barrier": {"bar": "missed, with an error in a change of substrate of 0.63 eV, against a bar of 0.40 and 1.31 for predicting no change", "least_change_taken_as_resolved": "0.65 eV"}, "hole barrier": {"bar": "missed, with an error in a change of substrate of 0.80 eV, against a bar of 0.40 and 1.71 for predicting no change", "least_change_taken_as_resolved": "0.8 eV"}}, "failed": {"a barrier's change between two metals on one substrate": "an error of 0.44 eV, against a bar of 0.40 and 0.38 for predicting no change", "work of separation": "an error in a change of 1.04 J/m², against a bar of 0.45 and 0.54 for predicting no change"}}, "warnings": ["Nothing tests whether the two crystals would react, or whether this interface could be grown. Other faces, endings or oxygen contents can give very different values."], "caution": "Some of these results are doubtful; see the notes after them.", "substrate": {"formula": "CuInTe2", "space_group": "I-42d", "lattice_lengths_A": [6.209, 6.209, 12.407], "face": "(103)", "cells_in_the_ending": 1, "outer_planes_before_relaxing": "Te, In at 0.3 Å, Te at 0.7 Å, In at 1.2 Å", "hse06_gap_eV": 0.83, "spin_orbit_coupling_included": true, "bare_ionisation_energy_eV": 5.26, "bare_electron_affinity_eV": 4.43}, "film": {"formula": "Y2C", "space_group": "R-3m", "lattice_lengths_A": [3.61, 3.61, 18.305], "face": "(0001)", "cells_in_the_ending": 1, "outer_planes_before_relaxing": "Y, C at 1.3 Å, Y at 2.7 Å", "bare_work_function_eV": 3.95}, "fit": "12 cells of Y₂C(0001) on 2 of CuInTe₂(103), with [10-10] along [010], in 139.0 Å² and 184 atoms; the film is strained by +3.3% and −0.7% in the plane and −0.6% along its normal", "values": {"electron_barrier_eV": 0.16, "hole_barrier_eV": 0.67, "work_of_separation_J_per_m2": 2.24, "shortest_distance_across_A": 2.95, "interface_dipole_eV": -0.64}, "standard_errors": {"electron_barrier_eV": 0.2, "hole_barrier_eV": 0.2}, "definitions": {"electron_barrier_eV": "The substrate's conduction edge less the Fermi level.", "hole_barrier_eV": "The Fermi level less the substrate's valence edge.", "work_of_separation_J_per_m2": "The energy to part the interface into two relaxed slabs, with the film still strained.", "shortest_distance_across_A": "The shortest distance between an atom of the substrate and one of the film.", "interface_dipole_eV": "How far joining raises the film's levels against the substrate's, from where a common vacuum level puts them.", "standard_errors": "Rough allowances for tied endings, a field in a slab or charge in r²SCAN's bands. They aren't statistical, and leave out the method's own error."}, "search": ["the learned potential PET-MAD, with D3's dispersion, relaxed 32 placings of 2 pairs of endings, and has a work of separation of 2.18 J/m² for this one", "CuInTe₂ ends, before relaxing and in one cell of its face, in Te, In at 0.3 Å, Te at 0.7 Å, In at 1.2 Å", "Y₂C ends, before relaxing and in one cell of its face, in Y, C at 1.3 Å, Y at 2.7 Å"], "other_endings": ["in the same DFT with CuInTe₂ ending in Cu, Te at 0.4 Å, Cu at 0.9 Å, Te at 1.4 Å, which ranks 0.12 J/m² behind: electron barrier 0.16 eV, hole barrier 0.67 eV, dipole −0.72 eV and work of separation 2.12 J/m²"], "bonding": "shortest distance across 2.95 Å (Y–Te, the film's atom first); contacts within 1.17 times their covalent radii and 0.7 Å of both atoms' shortest: Y–Te 11.5 per nm² at 2.95–3.71 Å, Y–In 8.6 per nm² at 3.03–3.55 Å", "structure": {"cell_A": [[6.209, 0.0, 0.0], [0.0, 22.38, 0.0], [0.0, 0.0, 48.0]], "symbols": "Cu Te Cu Te In Te In Te Cu Te Cu Te In Te In Te Cu Te Cu Te In Te In Te Cu Te Cu Te In Te In Te Cu Te Cu Te In Te In Te Cu Te Cu Te In Te In Te Cu Te Cu Te In Te In Te Cu Te Cu Te In Te In Te Cu Te Cu Te In Te In Te Cu Te Cu Te In Te In Te Cu Te Cu Te In Te In Te Cu Te Cu Te In Te In Te Cu Te Cu Te In Te In Te Cu Te Cu Te In Te In Te Y C Y Y C Y Y C Y Y C Y Y C Y Y C Y Y C Y Y C Y Y C Y Y C Y Y C Y Y C Y Y C Y Y C Y Y C Y Y C Y Y C Y Y C Y Y C Y Y C Y Y C Y Y C Y Y C Y Y C Y", "substrate_atoms": 112, "positions_from_the_learned_potential_A": [[2.95, 6.14, 7.93], [1.32, 4.62, 7.02], [2.63, 2.87, 8.33], [1.33, 0.71, 7.96], [5.74, 9.89, 9.16], [4.6, 7.32, 9.28], [0.13, 5.07, 9.47], [4.65, 2.82, 9.86], [0.19, 0.84, 10.26], [1.78, 9.94, 10.82], [3.04, 7.74, 11.3], [1.55, 5.72, 11.82], [3.13, 3.42, 12.13], [1.34, 1.28, 12.56], [6.21, 10.32, 12.99], [4.66, 7.99, 13.3], [6.21, 6.01, 13.85], [4.87, 3.86, 14.28], [6.21, 1.71, 14.71], [1.55, 10.93, 15.26], [3.1, 8.6, 15.57], [1.34, 6.45, 16.0], [3.1, 4.29, 16.43], [1.55, 1.97, 16.75], [6.21, 11.18, 17.29], [4.87, 9.03, 17.73], [6.21, 6.88, 18.16], [4.66, 4.9, 18.7], [6.21, 2.57, 19.02], [4.44, 0.42, 19.45], [3.1, 9.46, 19.88], [1.55, 7.13, 20.19], [3.1, 5.16, 20.74], [1.76, 3.01, 21.17], [3.1, 0.86, 21.6], [4.66, 10.07, 22.15], [6.21, 7.74, 22.46], [4.44, 5.59, 22.89], [6.21, 3.44, 23.32], [4.66, 1.11, 23.63], [3.1, 10.33, 24.18], [1.76, 8.17, 24.61], [3.1, 6.02, 25.04], [1.56, 4.09, 25.55], [2.87, 1.66, 25.69], [4.48, 10.63, 26.38], [0.17, 8.57, 26.97], [4.69, 6.28, 27.05], [0.0, 4.31, 27.58], [4.92, 2.09, 27.48], [5.91, 22.23, 28.22], [1.78, 8.94, 29.51], [3.82, 6.35, 29.71], [1.35, 4.51, 29.79], [3.71, 2.48, 29.89], [1.36, 0.58, 30.01], [6.06, 17.33, 7.93], [4.43, 15.81, 7.02], [5.73, 14.06, 8.33], [4.43, 11.9, 7.96], [2.64, 21.08, 9.16], [1.49, 18.51, 9.28], [3.24, 16.26, 9.47], [1.55, 14.01, 9.86], [3.29, 12.04, 10.26], [4.89, 21.13, 10.82], [6.14, 18.93, 11.3], [4.65, 16.91, 11.82], [0.02, 14.61, 12.13], [4.44, 12.47, 12.56], [3.1, 21.51, 12.99], [1.55, 19.18, 13.3], [3.1, 17.2, 13.85], [1.76, 15.05, 14.28], [3.1, 12.9, 14.71], [4.66, 22.12, 15.26], [6.21, 19.79, 15.57], [4.44, 17.64, 16.0], [6.21, 15.48, 16.43], [4.66, 13.16, 16.75], [3.1, 22.37, 17.29], [1.76, 20.22, 17.73], [3.1, 18.07, 18.16], [1.55, 16.09, 18.7], [3.1, 13.76, 19.02], [1.34, 11.61, 19.45], [6.21, 20.65, 19.88], [4.66, 18.32, 20.19], [6.21, 16.35, 20.74], [4.87, 14.2, 21.17], [6.21, 12.05, 21.6], [1.55, 21.26, 22.15], [3.1, 18.93, 22.46], [1.34, 16.78, 22.89], [3.1, 14.63, 23.32], [1.55, 12.3, 23.63], [6.21, 21.52, 24.18], [4.87, 19.36, 24.61], [6.21, 17.21, 25.04], [4.67, 15.24, 25.63], [6.18, 12.87, 25.93], [1.32, 21.79, 26.29], [3.2, 19.77, 26.82], [1.49, 17.57, 27.1], [3.04, 15.55, 27.67], [1.91, 13.21, 27.95], [3.17, 11.0, 28.65], [4.4, 20.5, 29.36], [0.61, 18.72, 29.59], [4.53, 16.46, 29.76], [1.21, 15.24, 29.79], [5.15, 11.82, 30.09], [0.06, 9.75, 40.98], [1.1, 11.62, 39.71], [2.13, 9.75, 38.33], [1.12, 11.62, 34.98], [2.13, 9.79, 33.58], [0.07, 9.81, 32.23], [0.06, 13.48, 40.98], [1.1, 15.35, 39.71], [2.13, 13.48, 38.33], [1.17, 15.36, 34.97], [2.17, 13.47, 33.63], [0.07, 13.48, 32.37], [3.17, 11.62, 40.98], [4.2, 13.48, 39.71], [5.23, 11.62, 38.33], [4.23, 13.49, 35.01], [5.23, 11.63, 33.76], [3.19, 11.64, 32.34], [0.06, 17.21, 40.98], [1.1, 19.08, 39.71], [2.13, 17.21, 38.33], [1.17, 19.08, 34.79], [2.22, 17.2, 33.54], [0.13, 17.09, 32.27], [3.17, 15.35, 40.98], [4.2, 17.21, 39.71], [5.23, 15.35, 38.33], [4.26, 17.25, 34.89], [5.28, 15.33, 33.68], [3.23, 15.32, 32.32], [0.06, 20.94, 40.98], [1.1, 0.43, 39.71], [2.13, 20.94, 38.33], [1.16, 0.42, 34.86], [2.22, 20.89, 33.45], [0.16, 20.97, 32.11], [3.17, 19.08, 40.98], [4.2, 20.94, 39.71], [5.23, 19.08, 38.33], [4.29, 20.9, 34.79], [5.28, 19.06, 33.44], [3.24, 19.0, 32.07], [0.06, 2.29, 40.98], [1.1, 4.16, 39.71], [2.13, 2.29, 38.33], [1.12, 4.19, 34.93], [2.17, 2.33, 33.62], [0.11, 2.36, 32.2], [3.17, 0.43, 40.98], [4.2, 2.29, 39.71], [5.23, 0.43, 38.33], [4.27, 2.31, 34.9], [5.33, 0.43, 33.53], [3.25, 0.42, 32.26], [0.06, 6.02, 40.98], [1.1, 7.89, 39.71], [2.13, 6.02, 38.33], [1.09, 7.93, 34.92], [2.13, 6.11, 33.61], [0.06, 6.06, 32.24], [3.17, 4.16, 40.98], [4.2, 6.02, 39.71], [5.23, 4.16, 38.33], [4.24, 6.08, 34.94], [5.29, 4.24, 33.59], [3.19, 4.26, 32.34], [3.17, 7.89, 40.98], [4.2, 9.75, 39.71], [5.23, 7.89, 38.33], [4.22, 9.76, 34.96], [5.25, 7.95, 33.53], [3.15, 7.96, 32.31]], "relaxed_positions_A": [[2.95, 6.14, 7.93], [1.32, 4.62, 7.02], [2.63, 2.87, 8.33], [1.33, 0.71, 7.96], [5.74, 9.89, 9.16], [4.6, 7.32, 9.28], [0.13, 5.07, 9.47], [4.65, 2.82, 9.86], [0.19, 0.84, 10.26], [1.78, 9.94, 10.82], [3.04, 7.74, 11.3], [1.55, 5.72, 11.82], [3.13, 3.42, 12.13], [1.34, 1.28, 12.56], [6.21, 10.32, 12.99], [4.66, 7.99, 13.3], [6.21, 6.01, 13.85], [4.87, 3.86, 14.28], [6.21, 1.71, 14.71], [1.55, 10.93, 15.26], [3.1, 8.6, 15.57], [1.34, 6.45, 16.0], [3.1, 4.29, 16.43], [1.55, 1.97, 16.75], [6.21, 11.18, 17.29], [4.87, 9.03, 17.73], [6.21, 6.88, 18.16], [4.66, 4.9, 18.7], [6.21, 2.57, 19.02], [4.44, 0.42, 19.45], [3.1, 9.46, 19.88], [1.55, 7.13, 20.19], [3.1, 5.16, 20.74], [1.76, 3.01, 21.17], [3.1, 0.86, 21.6], [4.66, 10.07, 22.15], [6.21, 7.74, 22.46], [4.44, 5.59, 22.89], [6.21, 3.44, 23.32], [4.66, 1.11, 23.63], [3.1, 10.33, 24.18], [1.76, 8.17, 24.61], [3.1, 6.02, 25.04], [1.57, 4.09, 25.54], [2.87, 1.66, 25.73], [4.47, 10.64, 26.39], [0.18, 8.59, 27.02], [4.68, 6.32, 27.07], [-0.0, 4.33, 27.54], [4.95, 2.07, 27.47], [5.9, 22.22, 28.25], [1.7, 9.0, 29.53], [4.12, 5.93, 29.78], [1.26, 4.5, 29.83], [3.86, 2.57, 29.91], [1.35, 0.58, 30.02], [6.06, 17.33, 7.93], [4.43, 15.81, 7.02], [5.73, 14.06, 8.33], [4.43, 11.9, 7.96], [2.64, 21.08, 9.16], [1.49, 18.51, 9.28], [3.24, 16.26, 9.47], [1.55, 14.01, 9.86], [3.29, 12.04, 10.26], [4.89, 21.13, 10.82], [6.14, 18.93, 11.3], [4.65, 16.91, 11.82], [0.02, 14.61, 12.13], [4.44, 12.47, 12.56], [3.1, 21.51, 12.99], [1.55, 19.18, 13.3], [3.1, 17.2, 13.85], [1.76, 15.05, 14.28], [3.1, 12.9, 14.71], [4.66, 22.12, 15.26], [6.21, 19.79, 15.57], [4.44, 17.64, 16.0], [6.21, 15.48, 16.43], [4.66, 13.16, 16.75], [3.1, 22.37, 17.29], [1.76, 20.22, 17.73], [3.1, 18.07, 18.16], [1.55, 16.09, 18.7], [3.1, 13.76, 19.02], [1.34, 11.61, 19.45], [6.21, 20.65, 19.88], [4.66, 18.32, 20.19], [6.21, 16.35, 20.74], [4.87, 14.2, 21.17], [6.21, 12.05, 21.6], [1.55, 21.26, 22.15], [3.1, 18.93, 22.46], [1.34, 16.78, 22.89], [3.1, 14.63, 23.32], [1.55, 12.3, 23.63], [6.21, 21.52, 24.18], [4.87, 19.36, 24.61], [6.21, 17.21, 25.04], [4.67, 15.26, 25.61], [6.18, 12.88, 25.95], [1.32, 21.78, 26.3], [3.21, 19.77, 26.83], [1.49, 17.56, 27.11], [3.06, 15.58, 27.65], [1.94, 13.24, 27.93], [3.16, 10.99, 28.66], [4.4, 20.49, 29.4], [0.71, 18.75, 29.62], [4.52, 16.49, 29.75], [1.19, 15.27, 29.8], [5.11, 11.93, 30.07], [0.05, 9.76, 40.91], [1.09, 11.63, 39.64], [2.11, 9.76, 38.26], [1.09, 11.61, 34.96], [2.11, 9.78, 33.52], [0.04, 9.82, 32.21], [0.05, 13.49, 40.91], [1.09, 15.36, 39.64], [2.11, 13.49, 38.26], [1.14, 15.36, 34.98], [2.14, 13.46, 33.59], [0.03, 13.5, 32.38], [3.15, 11.63, 40.91], [4.19, 13.49, 39.64], [5.22, 11.63, 38.26], [4.2, 13.48, 35.01], [5.21, 11.63, 33.71], [3.16, 11.64, 32.32], [0.05, 17.22, 40.91], [1.09, 19.09, 39.64], [2.11, 17.22, 38.26], [1.14, 19.09, 34.83], [2.18, 17.19, 33.54], [0.09, 17.13, 32.29], [3.15, 15.36, 40.91], [4.19, 17.22, 39.64], [5.22, 15.36, 38.26], [4.24, 17.25, 34.91], [5.25, 15.33, 33.65], [3.19, 15.34, 32.32], [0.05, 20.95, 40.91], [1.09, 0.44, 39.64], [2.11, 20.95, 38.26], [1.15, 0.42, 34.89], [2.19, 20.9, 33.47], [0.14, 21.0, 32.14], [3.15, 19.09, 40.91], [4.19, 20.95, 39.64], [5.22, 19.09, 38.26], [4.26, 20.92, 34.83], [5.26, 19.06, 33.45], [3.21, 19.02, 32.13], [0.05, 2.3, 40.91], [1.09, 4.17, 39.64], [2.11, 2.3, 38.26], [1.13, 4.19, 34.94], [2.16, 2.32, 33.62], [0.12, 2.37, 32.22], [3.15, 0.44, 40.91], [4.19, 2.3, 39.64], [5.22, 0.44, 38.26], [4.26, 2.31, 34.92], [5.32, 0.42, 33.53], [3.23, 0.44, 32.28], [0.05, 6.03, 40.91], [1.09, 7.9, 39.64], [2.11, 6.03, 38.26], [1.08, 7.93, 34.89], [2.13, 6.12, 33.57], [0.05, 6.04, 32.25], [3.15, 4.17, 40.91], [4.19, 6.03, 39.64], [5.22, 4.17, 38.26], [4.22, 6.08, 34.93], [5.27, 4.23, 33.61], [3.18, 4.22, 32.35], [3.15, 7.9, 40.91], [4.19, 9.76, 39.64], [5.22, 7.9, 38.26], [4.19, 9.76, 34.92], [5.22, 7.97, 33.48], [3.14, 7.92, 32.24]], "largest_force_eV_per_A": 0.037}, "notes_on_the_results": {"known_limit": "The crystals have begun to react or mix, which the values include, where atoms have lost at least half of their shortest bonds to their own crystal and are bonded to the other: 1 Te of CuInTe₂ (from In to Y). Against measurements of liquid metals on crystals with a gap, this method's works of separation did worse than predicting no change. They are those of ideal, clean faces, and can be many times the measured ones, above all on diamond, SiC and nitrides. Where a line on other endings gives only their values, their warnings weren't printed. Such an ending may have a field, charge in its bands, next to no gap or rearranged atoms, as about half of those in a test of junctions did. Our DFT code often warns that a k-mesh, which is shifted off Γ, lacks the crystal's symmetry. For 107 bulk crystals with that warning, the HSE06 gaps were within 0.1 eV of VASP's. Its effect on the slabs is untested.", "warnings": ["The Fermi level has reached r²SCAN's own conduction band, whose carriers hold it back, so the barriers are less sure. The edges are read just behind the relaxed atoms.", "The interface has rearranged, moving an atom of In in CuInTe₂ by 2.0 Å. The work includes that, and another search could end elsewhere."]}, "run_times": ["structure search with the learned potential PET-MAD and D3 (184 atoms): 404 s on 16 vCPUs (AMD EPYC).", "r²SCAN+rVV10 potentials and edges of a bulk crystal in our DFT code (8 atoms): 7 s on 16 vCPUs (AMD EPYC).", "HSE06 band edges of a bulk crystal in our DFT code (8 atoms): 14 s on 16 vCPUs (AMD EPYC).", "r²SCAN+rVV10 relaxation of a slab in our DFT code, 2 runs (184 atoms): 896 to 989 s each on 60 vCPUs (AMD EPYC).", "r²SCAN+rVV10 single point of a slab in our DFT code, 2 runs (184 atoms): 458 to 535 s each on 60 vCPUs (AMD EPYC).", "r²SCAN+rVV10 relaxation of a slab in our DFT code, 2 runs (112 atoms): 590 to 707 s each on 16 vCPUs (Intel Xeon).", "r²SCAN+rVV10 single point of a slab in our DFT code, 2 runs (112 atoms): 231 to 272 s each on 16 vCPUs (AMD EPYC).", "r²SCAN+rVV10 relaxation of a slab in our DFT code (72 atoms): 570 s on 16 vCPUs (Intel Xeon).", "r²SCAN+rVV10 single point of a slab in our DFT code (72 atoms): 216 s on 16 vCPUs (AMD EPYC)."]}